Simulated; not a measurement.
{"series": "Ordered monolayers: R = octadecyl; bare Rh(111); 3.22 molecules per nm²", "what_changes": "the head", "about": "These values are gathered from the members' own records, and the series may have further members that aren't given here. A pair of members is compared in the methods that have both. The methods disagree on it if two put it in opposite orders, each by more than any stated margin, and it's otherwise too close to tell if one is within that margin. Signs are counted likewise. A percentage is null where the mean size is within the margin. Agreement between methods doesn't show that they're right.", "quantities": [{"quantity": "the energy of the equation, per molecule, in eV", "members": [{"member": "R–PO(OH)₂ → RPO₃* + H₂", "rev-vdW-DF2": -2.22, "r²SCAN+rVV10": -2.48, "optB88-vdW": -2.94, "BEEF-vdW": -1.43}, {"member": "R–PO(OH)₂ → RPO₃H* + ½ H₂", "rev-vdW-DF2": -2.8, "r²SCAN+rVV10": -3.08, "optB88-vdW": -3.51, "BEEF-vdW": -2.2}, {"member": "R–SO₃H → RSO₃* + ½ H₂", "rev-vdW-DF2": -2.49, "r²SCAN+rVV10": -2.76, "optB88-vdW": -3.23, "BEEF-vdW": -1.94}], "agreement": {"margin": 0.1, "r²SCAN+rVV10 against rev-vdW-DF2": {"on_each_member's_sign": {"agree": 3, "disagree": 0}, "on_each_pair's_order": {"agree": 3, "disagree": 0}, "mean_difference": -0.27, "mean_absolute_difference_as_percent_of_the_mean_size": 10.8, "mean_absolute_difference_in_changes_between_members_as_percent_of_their_mean_size": 3.4}, "optB88-vdW against rev-vdW-DF2": {"on_each_member's_sign": {"agree": 3, "disagree": 0}, "on_each_pair's_order": {"agree": 3, "disagree": 0}, "mean_difference": -0.723, "mean_absolute_difference_as_percent_of_the_mean_size": 28.9, "mean_absolute_difference_in_changes_between_members_as_percent_of_their_mean_size": 5.2}, "BEEF-vdW against rev-vdW-DF2": {"on_each_member's_sign": {"agree": 3, "disagree": 0}, "on_each_pair's_order": {"agree": 3, "disagree": 0}, "mean_difference": 0.647, "mean_absolute_difference_as_percent_of_the_mean_size": 25.8, "mean_absolute_difference_in_changes_between_members_as_percent_of_their_mean_size": 41.4}}}, {"quantity": "the change of work function, in eV"}]}